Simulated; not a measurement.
{"series": "Pairs of N on a site of O with a defect on a site of Zr in monoclinic ZrO2, at the charge +1", "what_changes": "the partner", "about": "These values are gathered from the members' own records, and the series may have further members that aren't given here. A pair of members is compared in the methods that have both. The methods disagree on it if two put it in opposite orders, each by more than any stated margin, and it's otherwise too close to tell if one is within that margin. Signs are counted likewise. A percentage is null where the mean size is within the margin. Agreement between methods doesn't show that they're right.", "quantities": [{"quantity": "the relaxation volume with the Fermi level tied to the conduction band's edge, in Å³", "methods_and_checks": ["Plane-wave PAW DFT, from supercells' stresses, with each method on its own lattice. Against measurements, and as a share of their mean size, HSE06 missed the volumes of 12 dopants in Si, Ge, GaAs and diamond by 20% on average, the pressure shifts of 16 levels in Si, Ge, GaAs and InP by 19%, and the traceless dipoles of 6 defects in Si and diamond by 26%, with every clear sign right. Most of those levels' shifts are largely the band's own. No other host was checked, and so no oxide or nitride."], "members": [{"member": "Ca on a site of Zr", "HSE06": 9.6, "DD-r²SCAN": 11.6, "r²SCAN": 11.2}, {"member": "Ge on a site of Zr", "HSE06": -1.0, "DD-r²SCAN": -0.4, "r²SCAN": -0.1}, {"member": "La on a site of Zr", "HSE06": 15.6, "DD-r²SCAN": 17.2, "r²SCAN": 17.2}, {"member": "Mg on a site of Zr", "HSE06": 2.1, "DD-r²SCAN": 2.8, "r²SCAN": 2.9}, {"member": "Sc on a site of Zr", "HSE06": 0.8, "DD-r²SCAN": 2.2, "r²SCAN": 2.2}, {"member": "Y on a site of Zr", "HSE06": 8.4, "DD-r²SCAN": 10.0, "r²SCAN": 10.0}], "agreement": {"margin": 0.7, "all methods": {"on_each_member's_sign": {"agree": 5, "disagree": 0, "too_close_to_tell": 1}, "on_each_pair's_order": {"agree": 14, "disagree": 0, "too_close_to_tell": 1}}, "DD-r²SCAN against HSE06": {"on_each_member's_sign": {"agree": 5, "disagree": 0, "too_close_to_tell": 1}, "on_each_pair's_order": {"agree": 14, "disagree": 0, "too_close_to_tell": 1}, "mean_difference": 1.32, "mean_absolute_difference_as_percent_of_the_mean_size": 21.1, "mean_absolute_difference_in_changes_between_members_as_percent_of_their_mean_size": 8.6}, "r²SCAN against HSE06": {"on_each_member's_sign": {"agree": 5, "disagree": 0, "too_close_to_tell": 1}, "on_each_pair's_order": {"agree": 14, "disagree": 0, "too_close_to_tell": 1}, "mean_difference": 1.32, "mean_absolute_difference_as_percent_of_the_mean_size": 21.1, "mean_absolute_difference_in_changes_between_members_as_percent_of_their_mean_size": 5.4}}}]}